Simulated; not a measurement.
{"film": "amorphous Ga₂O₃", "defect": "an added O₂ molecule", "series": "O₂ molecules in amorphous Ga₂O₃, from site to site", "method": "Plane-wave PAW DFT in our DFT code, at the one k-point (¼, ¼, ¼) and at the film's own fixed lattice. r²SCAN found the structures, with the middle of a smooth cutoff at 330 eV in the searches and then at 540 eV. HSE06, DD-PBE0 and HISS are single points at those structures, at 510 eV. DD-PBE0 has 1/ε∞ = 0.307 of exact exchange, by the film's calculated ε∞, and HISS is a double range-separated hybrid. An even number of electrons was relaxed without spin, and then tested for a lower magnetic state in r²SCAN, but not in the hybrids. \"HSE06, relaxed\" is no single point, but has each structure converged again in HSE06. At each charge DFT relaxed starting structures about the site. Where a first round of those gave a form of the wanted sort, with an even number of electrons, a learned potential proposed more. The lowest form of that sort was taken, which needn't be the lowest in the cell. Where hops were searched, it then settled, step by step, into any lower minimum that it reaches with its charge kept, either over less than 0.2 eV or, if that minimum is no hop away, by a way no higher than its lowest hop. The film wasn't annealed about it. The two added O stay bonded: as a molecule at 0, a superoxide at −1 and a peroxide at −2. Unlike other even forms, the molecule was relaxed with spin, as a triplet, and has to keep at least 1.4 of its spin of 2 on its own atoms. Two separate added O may lie lower, and so may the charge −4, as two oxide ions. The first starts lay within about 3.5 Å of the chosen O, and were followed wherever they relaxed to. No dispersion correction was added, which would lower a molecule's energy in the film. Its turning and rattling are treated as harmonic vibrations, which is crude in a wide void. A hop moves the defect by over 1.5 Å, or changes which anions are bonded to each other. It keeps its charge all the way, and in r²SCAN has a barrier back of at least 0.15 eV. Ways on which the charge leaves for a band weren't aimed at, and don't count. A hop may only cross the void that it's in, and leaving that can take several times as much, so the lowest doesn't show how mobile it is. It starts beside its cell's widest void, so the barriers to leaving that are probably higher than those between narrower places. Only the triplet's moves to other voids were aimed at, and at most sites only to those in which the molecule has at least 1.6 of its spin. That shuts out narrow voids, and any where it shares its spin with the film's O. A way counts if it keeps 1.4 at every minimum, though it may have less at a saddle. Splitting, or bonding to the film's O as a singlet, may be easier. A hop's barrier is r²SCAN's highest saddle over the start, with no zero-point energy or correction for images. Where it has several, those within 0.1 eV of that one were tested too, and some lower ones, as where its prefactor is large. Its rate adds the waiting time over any of them that lengthens the wait by a quarter or more in some method. An untested one may still be the slowest. A rate is along that one way, and counts no time in any minimum but the start. A hop's end may fall further. A single hop may be undone, so these aren't the activation energies of diffusion. Climbing-image nudged elastic bands (NEBs) ran towards the likeliest neighbouring minima. A saddle was sought at each hump, and any that converged was relaxed down both sides, until saddles, or NEBs with no hump, joined the two ends, or a few rounds had run. The lowest hops found are given, with each sort of end in turn. Rates are from harmonic transition-state theory with quantum modes and no thermal expansion, times Skodje and Truhlar's tunnelling factor for a parabolic barrier. A prefactor is one saddle's rate divided by exp(−barrier/kT), so it includes the zero-point energy, which the barrier leaves out. Every method's rate has r²SCAN's prefactor, in which any other mode within 15 cm⁻¹ of zero counts as 15. The modes are the whole cell's, at the lower cutoff. Structures and charges are r²SCAN's. A way that was still unjoined after a few rounds of NEBs was dropped, unless those put it under every joined hop, in which case more were run. In, Ga and Zn count as bonded to O, F or N within 2.65, 2.35 and 2.5 Å, and to Cl within 0.35 more. Two anions are bonded within 2.1 Å, or 2.3 with Cl. A metal's count of O leaves out an added O₂. Its bond to O is broken or made if it passes that length by 0.15 Å on both sides.", "film's_making": "The film is modelled by 8 cubic, periodic and stoichiometric cells of 180 atoms, with no surface and no hydrogen of their own. A learned potential cooled each from a melt, at 10 K/ps from 1,900 to 700 K, at no pressure. r²SCAN relaxed the cells to zero pressure, though a cube keeps a shear stress of about 1 GPa, and aged them: it put a vacancy (neutral, and +2) or a proton at each O, or a hydride beside each metal atom, relaxed, undid that and relaxed again, and kept any form that was over 0.04 eV lower with no O–O or metal–metal bond. A wider search can still find lower ones. A sputtered or ALD film isn't made so, and its structure may differ.", "known_errors": "At 14 sites of seven such defects in two compositions, r²SCAN's search was repeated with about twice the starts and paths. Two, of F and Cl in an O's place, found lower starts and hadn't ended. Of the others' 14 lowest barriers, eight stayed within 0.05 eV, and six fell, by 3 to 23%, so a lower hop is often missed. Converged again in cells four times as large, in r²SCAN at the lower cutoff, 13 barriers moved by 0.06 eV (root mean square; 4% of their mean), and one of them by about 20%. Another, which moves 26 atoms, didn't converge there. At the same structures, 94 r²SCAN barriers, none of them O₂'s, differed in VASP by 0.05 eV (root mean square; 4% of their mean), and the oxide ion's by 9%. Against the RPA at the same structures, 131 barriers of F, Cl, N₂ and the oxide ion differed by 8% in r²SCAN, 4% in HSE06, 5% in DD-PBE0 and 14% in HISS (root mean squares, over their mean of 1.3 eV). These defects' prefactors weren't tested, and nor was the harmonic approximation.", "lab_check": "We know of no measured barrier or rate that is surely this defect's, so these values are unchecked.", "cell": {"atoms": "Ga72 O108", "side_Å": 12.87, "film's_density_g/cm³": 5.26}, "site": "cell 5, site 94, an O that was chosen beside its cell's widest void", "charges": [{"charge": "0", "start": {"it_is": "a triplet O₂ molecule", "bonds": ["O–O at 1.204 Å"], "its_anions": [{"atom": "O", "its_metals_(and_how_many_O_each_has)": "none", "Bader_charge_e": -0.04, "spin": 0.94}, {"atom": "O", "its_metals_(and_how_many_O_each_has)": "none", "Bader_charge_e": -0.01, "spin": 0.97}]}, "other_charges'_lowest_forms,_with_electrons_at_the_conduction_edge": {"−1": {"away_Å": 1.1, "over_this_start,_with_that_move_but_no_barrier_eV": {"r²SCAN": -0.96, "HSE06": -1.14, "DD-PBE0": -1.64, "HISS": -1.49, "HSE06, relaxed": -1.18}}, "−2": {"away_Å": 2.0, "over_this_start,_with_that_move_but_no_barrier_eV": {"r²SCAN": -1.87, "HSE06": -2.26, "DD-PBE0": -3.31, "HISS": -3.08, "HSE06, relaxed": -2.32}}}, "search": "12 relaxations at neighbouring places, 8 NEBs and 5 saddles, some of which may be the same", "hops": "None with a converged saddle, and its charge and spin kept all the way, was found within about 3.5 eV, which doesn't show that there is none.", "notes": ["r²SCAN's search found a way at about 1.56 eV on which its charge or spin doesn't stay in place, and which isn't counted.", "In r²SCAN, HSE06, DD-PBE0, HISS and relaxed HSE06, another charge's lowest form lies under this one, so it may sooner change its charge in a film that has free electrons. Doing so in place may take more."]}], "note_on_the_runs": "A run of rough relaxations has up to four, with the time of all and the steps of the longest.", "run_times": ["rough r²SCAN relaxations of a search, in our DFT code, 3 runs (182 atoms): 1,135 to 2,741 s each on 8 vCPUs (Intel Xeon).", "rough r²SCAN bands, with their saddles and descents, in our DFT code, 8 runs (182 atoms): 910 to 4,833 s each on 8 vCPUs (AMD EPYC, Intel Xeon)."]}